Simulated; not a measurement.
{"formula": "NiSc6S4", "space_group": "Cmcm", "property": "Bader charges", "method": {"name": "r²SCAN, with Bader's analysis of the density", "program": "our DFT code", "known_error": "In our tests on over 100 crystals, our DFT code's and VASP's mean charges of an element differed by 0.01 e in the median, and by about 0.3 e at most, in perchlorates, where our DFT code's match a calculation with all the electrons."}, "notes": ["Sites are numbered by element in the order of the structure's list, and are given only where an element's atoms differ by 0.05 e or more.", "A Bader charge is not an oxidation state: in a salt it's usually smaller, and in an alloy it also counts how the atoms share the space.", "Our own script averages the atoms' charges, and gives any maximum of the density on a bond between two like atoms of a non-metal or metalloid to those atoms.", "Electrons between the atoms, as in an electride, count as an atom's unless the density has a maximum there."], "values": {"mean_charges_e": {"Ni": -2.52, "Sc": 1.5, "S": -1.62}, "charges_of_unlike_sites_e": {"Sc1": 1.65, "Sc2": 1.42, "Sc3": 1.59, "Sc4": 1.38, "S1": -1.66, "S2": -1.58}, "mean_basin_volumes_Å3": {"Ni": 31.5, "Sc": 12.2, "S": 24.3}}, "structure": {"cell": {"a": 3.591, "b": 12.038, "c": 18.669}, "sites": [["Ni", "4c", 0, 0.1662, 0.25], ["Sc", "4a", 0, 0, 0], ["Sc", "4c", 0, 0.8217, 0.25], ["Sc", "8f", 0, 0.274, 0.0914], ["Sc", "8f", 0, 0.4417, 0.6675], ["S", "8f", 0, 0.0845, 0.6256], ["S", "8f", 0, 0.3591, 0.5395]], "relaxed_in": "r²SCAN", "starting_structure": "a guess, made by putting other elements into another crystal's structure, and relaxing or resizing it with learned potentials"}, "ground_state": {"method": "r²SCAN", "program": "our DFT code", "energy_above_hull_meV_per_atom": 3, "magnetic_order": "none"}, "run_times": {"this_property": ["Our DFT code, r²SCAN single point with Bader charges (22 atoms, 216 k-points): 33 s on 16 vCPUs (AMD EPYC)."]}}